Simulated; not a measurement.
{"formula": "HoO(NO3)", "space_group": "Pcca", "property": "effective masses", "method": {"name": "r²SCAN+rVV10 without spin–orbit coupling or phonons, as the bare bands' conductivity masses, averaged over each edge's carriers at 300 K", "program": "Our DFT code and BoltzTraP2 26.3.1"}, "notes": ["The layers lie in the ac plane.", "A carrier's mass is the harmonic mean over directions.", "The distance to the next band is the least at one k-point, among the states within 0.1 eV of the edge.", "Real 4f levels, which are left out, can lie within the gap, and then take the place of a band edge.", "Values are capped at 50 mₑ. A heavier mass is only rough, and the interpolation's noise can make it far too light.", "Coordinates of k are in the reciprocal axes of the conventional cell.", "The remaining notes are on the crystal's structure and ground state.", "Ho is calculated as trivalent, with its 4f electrons held in the core, so their moment and levels are left out. Its PAW file is pslibrary's, regenerated with an added f projector that was set by agreement with VASP.", "The gap in r²SCAN+rVV10 is usually too narrow, but the 4f levels that are left out, above all Pr's and Tb's, can really lie inside a wide gap, and make the real one narrower still."], "caution": "Some of these results are doubtful; see the notes after them.", "structure": {"cell": {"a": 5.399, "b": 9.18, "c": 5.402}, "sites": [["Ho", "4c", 0, 0.1222, 0.25], ["N", "4c", 0, 0.6449, 0.25], ["O", "4c", 0, 0.5151, 0.25], ["O", "4d", 0.25, 0, 0.0099], ["O", "8f", 0.1418, 0.2807, 0.8936]], "relaxed_in": "r²SCAN+rVV10", "starting_structure": "a guess, made by putting other elements into another crystal's structure, and relaxing or resizing it with learned potentials"}, "values": {"electron_mass_mₑ": 12, "electron_masses_by_direction_mₑ": {"along a": 7.8, "along c": 9.6, "along b": 42}, "electron_mass_within_layers_mₑ": 8.6, "electron_density_of_states_mass_mₑ": 14, "effective_density_of_conduction_states_at_300_K_per_cm3": 1.4e+21, "conduction_bottom_at": "near k = (0.22, 0, 0)", "distance_to_the_next_conduction_band_eV": 0.0, "hole_mass_mₑ": 2.3, "hole_masses_by_direction_mₑ": {"along a": 1.6, "along c": 1.6, "along b": "over 50"}, "hole_mass_within_layers_mₑ": 1.6, "hole_density_of_states_mass_mₑ": 10, "effective_density_of_valence_states_at_300_K_per_cm3": 8e+20, "valence_top_at": "zone-boundary point k = (0.5, 0, 0)", "distance_to_the_next_valence_band_eV": 0.0}, "ground_state": {"method": "r²SCAN+rVV10", "program": "our DFT code", "energy_above_hull_meV_per_atom": 0, "magnetic_order_without_4f_moments": "none"}, "notes_on_the_results": {"notes": ["Holes, whose edge lies at the zone-boundary point k = (0.5, 0, 0): 1.55 mₑ along a, 1.56 along c and 110 along b, with a harmonic mean of 2.32. Within the layers the mass runs from 1.55 mₑ along a to 1.56 along c, with a harmonic mean of 1.55. Their density-of-states mass, with all bands and valleys, is 10.0 mₑ. Two bands meet at the edge, to within 5 meV.", "The remaining notes are on the crystal's structure and ground state.", "The crystal's relaxation moved far from the starting structure."], "on_the_method": {"known_error": "We have no test on bands as narrow as its electrons', whose masses depend strongly on the functional, and whose real carriers often hop as small polarons."}}, "run_times": {"this_property": ["Our DFT code, r²SCAN+rVV10 single point with band energies, 5 runs (24 atoms, 36 k-points): from 10 s (bands at 50 k-points) to 23 s (bands at 320 k-points) on 16 vCPUs (Intel Xeon), summing to 92 s.", "Our DFT code, r²SCAN+rVV10 single point with band energies (24 atoms, 36 k-points, bands at 2 k-points): 12 s on 4 vCPUs (Intel Xeon).", "BoltzTraP2, band interpolation and Boltzmann transport (24 atoms, 11 bands, 539 irreducible k-points): 8 s on 4 vCPUs (Intel Xeon).", "Together these used 26 vCPU-minutes."]}}